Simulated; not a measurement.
{"material": "Pnma BiF₃(100) on C2/c SrGeO₃(10-1)", "family": "junctions of semiconductors and insulators", "design": {"substrate": "SrGeO3", "film": "BiF3", "fit": 1}, "method": "One abrupt interface between two stoichiometric slabs in vacuum, at 0 K, with the film strained to the substrate. Indices are on the axes of each space group's standard setting. Each crystal was relaxed beforehand in r²SCAN+rVV10 in VASP. The learned potential PET-MAD ranked its faces and endings, and with D3 chose the arrangement, and but for magnetic metals and some other magnets set the film's thinning and inner displacements and each slab's far face, which DFT holds as they are. r²SCAN+rVV10 in our DFT code (PAW, 480 eV, dipole correction) relaxed up to 6 Å on each side of the interface, and the same atoms of each slab alone, for up to three pairs of endings. The values are those of the pair with the highest work of separation less the cost of its two cuts, which is the potential's less what the bare slabs gain in DFT. Band edges are those of the unstrained bulk crystals in HSE06, plus any spin–orbit shift, lined up by the atoms' potentials in each slab's middle, and followed to the interface along any field there. The spin–orbit shifts of BiF₃ are HSE06's own, on that build. They're how far the whole zone's edges move, against the mean potential, when the coupling is turned on. The spin–orbit shifts of SrGeO₃ are from r²SCAN in VASP.", "check_against_measurements": {"summary": "The valence offsets were compared with published measurements on 103 pairs, whatever face was measured, and the conduction offsets on 40, many of them derived from measured gaps. They were 0.91 and 0.93 eV off (root mean square). Half of the valence offsets were within 0.38 eV, but 19 missed by over 1 eV, and the worst by 3.9 eV. Sorted afterwards, those with a face that is said to be made neutral by a partly filled plane, or with a warning of a field, did no better than predicting no change, and those with a gap of over 6 eV were about 1.2 eV off. The work and the dipole are unchecked. About a fifth of the library was added after this comparison: most of its magnets, ordered alloys and semimetals, every crystal of over 24 atoms, and those with Pr, Nd or a noble gas.", "properties": {"valence offset": {"bar": "missed, with a mean error in a change of 0.92 eV, against a bar of 0.35 and 1.76 for predicting no change", "least_change_taken_as_resolved": "0.95 eV"}, "conduction offset": {"bar": "missed, with a mean error in a change of 0.70 eV, against a bar of 0.35 and 1.42 for predicting no change", "least_change_taken_as_resolved": "0.95 eV"}}}, "warnings": ["Only those faces of SrGeO₃ that have small cells were tried, so it may have one of lower energy.", "Nothing tests how far the two crystals would react in time, or whether this interface could be grown. Other faces, endings or oxygen contents can give very different values."], "caution": "Some of these results are doubtful; see the notes after them.", "substrate": {"formula": "SrGeO3", "space_group": "C2/c", "lattice_lengths_A": [12.496, 7.228, 11.258], "face": "(10-1)", "cells_in_the_ending": 1, "outer_planes_before_relaxing": "O₂, Sr₂Ge₂ at 1.3 Å, O₄ at 1.7 Å, O₂ at 1.9 Å", "on_the_relaxed_bare_face": "each element's outermost atom lies at a depth of 0.0 Å for O, 1.1 Å for Sr and 1.3 Å for Ge", "hse06_gap_eV": 5.26, "r2scan_rvv10_gap_without_spin_orbit_coupling_eV": 4.02, "spin_orbit_coupling_included": true, "bare_ionisation_energy_eV": 8.07, "bare_electron_affinity_eV": 2.81}, "film": {"formula": "BiF3", "space_group": "Pnma", "lattice_lengths_A": [6.781, 7.146, 4.369], "face": "(100)", "cells_in_the_ending": 1, "outer_planes_before_relaxing": "BiF₂, F₂ at 1.1 Å, BiF₂ at 2.1 Å", "on_the_relaxed_bare_face": "each element's outermost atom lies at a depth of 0.0 Å for F and 0.4 Å for Bi", "note": "The lattice lengths are the unstrained crystal's, and the bare levels the strained film's.", "hse06_gap_eV": 5.42, "r2scan_rvv10_gap_without_spin_orbit_coupling_eV": 5.67, "spin_orbit_coupling_included": true, "bare_ionisation_energy_eV": 8.28, "bare_electron_affinity_eV": 2.86}, "fit": "3 cells of BiF₃(100) on 1 of SrGeO₃(10-1), with [010] along [010], in 97.3 Å² and 264 atoms; the film is strained by +2.7% and +1.1% in the plane and −2.0% along its normal", "values": {"valence_offset_eV": -0.54, "conduction_offset_eV": -0.39, "work_of_separation_J_per_m2": 1.08, "shortest_distance_across_A": 2.02, "interface_dipole_eV": -0.33, "alignment": "staggered (type II), with the lower conduction edge in BiF₃ and the higher valence edge in SrGeO₃"}, "standard_errors": {}, "definitions": {"valence_offset_eV": "The film's valence edge less the substrate's.", "conduction_offset_eV": "The film's conduction edge less the substrate's.", "work_of_separation_J_per_m2": "The energy to part the interface into two relaxed slabs, with the film still strained.", "shortest_distance_across_A": "The shortest distance between an atom of the substrate and one of the film.", "interface_dipole_eV": "How far joining raises the film's levels against the substrate's, from where a common vacuum level puts them."}, "search": ["the learned potential PET-MAD, with D3's dispersion, relaxed 32 placings of 2 pairs of endings, and has a work of separation of 1.14 J/m² for this one", "SrGeO₃ ends, before relaxing and in one cell of its face, in O₂, Sr₂Ge₂ at 1.3 Å, O₄ at 1.7 Å, O₂ at 1.9 Å", "BiF₃ ends, before relaxing and in one cell of its face, in BiF₂, F₂ at 1.1 Å, BiF₂ at 2.1 Å"], "other_endings": ["in the same DFT with BiF₃ ending in F, BiF₂ at 1.1 Å, BiF₂ at 2.5 Å (the cut goes through a plane of F₂, and leaves it partly filled, with F), which ranks 0.08 J/m² behind: valence offset −0.60 eV, conduction offset −0.44 eV, dipole +0.69 eV and work of separation 0.94 J/m², with a bare ionisation energy of 9.36 eV for BiF₃ and Bi–O nearest across (its joined cell's furthest atom, of F, moved 2.83 Å; less sure, for a rearranged joined cell and the start of a reaction or of mixing)"], "bonding": "shortest distance across 2.02 Å (F–Ge, the film's atom first); contacts within 1.17 times their covalent radii and 0.7 Å of both atoms' shortest: F–Ge 1.0 per nm² at 2.02 Å, Bi–O 3.1 per nm² at 2.18–2.50 Å, F–Sr 7.2 per nm² at 2.37–2.76 Å", "structure": {"cell_A": [[7.228, 0.0, 0.0], [0.0, 13.456, 0.0], [0.0, 0.0, 53.76]], "symbols": "O O Sr Sr Ge Ge O O O O O O Sr Sr Ge Ge O O O O O O O O Ge Ge Sr Sr O O O O Sr Sr Ge Ge O O O O O O Sr Sr Ge Ge O O O O O O O O Ge Ge Sr Sr O O O O Sr Sr Ge Ge O O O O O O Sr Sr Ge Ge O O O O O O O O Ge Ge Sr Sr O O O O Sr Sr Ge Ge O O O O O O Sr Sr Ge Ge O O O O O O O O Ge Ge Sr Sr O O F F Bi F F Bi F F F F Bi F F Bi F F F F Bi F F Bi F F F F Bi F F Bi F F F F Bi F F Bi F F F F Bi F F Bi F F F F Bi F F Bi F F F F Bi F F Bi F F F F Bi F F Bi F F F F Bi F F Bi F F F F Bi F F Bi F F F F Bi F F Bi F F F F Bi F F Bi F F F F Bi F F Bi F F F F Bi F F Bi F F F F Bi F F Bi F F F F Bi F F Bi F F F F Bi F F Bi F F", "substrate_atoms": 120, "positions_from_the_learned_potential_A": [[2.7, 3.59, 7.2], [0.89, 10.3, 7.21], [1.97, 8.47, 8.35], [1.65, 1.73, 8.35], [3.21, 4.61, 8.44], [0.4, 11.33, 8.44], [5.85, 11.42, 8.74], [4.99, 4.68, 8.73], [6.72, 2.32, 8.97], [4.13, 9.05, 8.97], [2.81, 6.24, 8.85], [0.81, 12.97, 8.83], [5.49, 0.27, 9.89], [5.35, 6.99, 9.89], [4.81, 10.39, 9.77], [6.03, 3.67, 9.77], [1.11, 10.46, 9.91], [2.51, 3.73, 9.91], [0.65, 7.8, 10.51], [2.96, 1.07, 10.51], [4.06, 11.61, 10.72], [6.78, 4.89, 10.72], [5.05, 2.77, 11.0], [5.79, 9.5, 11.0], [0.34, 9.39, 11.12], [3.27, 2.66, 11.12], [1.72, 5.7, 11.38], [1.89, 12.43, 11.38], [6.57, 13.26, 11.96], [4.28, 6.53, 11.96], [0.68, 10.19, 12.6], [2.93, 3.46, 12.6], [5.46, 4.34, 13.1], [5.39, 11.07, 13.1], [6.88, 0.68, 13.4], [3.97, 7.41, 13.4], [2.17, 7.32, 13.55], [1.44, 0.59, 13.55], [3.18, 11.9, 13.74], [0.44, 5.17, 13.74], [6.53, 2.29, 13.89], [4.32, 9.01, 13.89], [1.81, 9.78, 14.7], [1.81, 3.05, 14.7], [1.12, 6.41, 14.7], [2.49, 13.14, 14.7], [4.71, 6.41, 14.7], [6.13, 13.14, 14.7], [4.32, 3.81, 15.51], [6.53, 10.54, 15.51], [0.44, 7.65, 15.66], [3.18, 0.93, 15.66], [1.44, 12.23, 15.86], [2.17, 5.51, 15.86], [3.97, 5.41, 16.01], [6.88, 12.14, 16.01], [5.39, 1.76, 16.3], [5.46, 8.48, 16.3], [2.94, 9.33, 16.84], [0.68, 2.6, 16.84], [4.29, 6.31, 17.44], [6.55, 13.04, 17.44], [1.84, 0.43, 17.98], [1.77, 7.16, 17.98], [3.26, 10.23, 18.27], [0.35, 3.5, 18.27], [5.79, 3.41, 18.42], [5.06, 10.14, 18.42], [6.79, 7.99, 18.61], [4.05, 1.26, 18.61], [2.91, 11.83, 18.76], [0.7, 5.1, 18.76], [5.42, 5.87, 19.58], [5.42, 12.59, 19.58], [4.74, 2.5, 19.58], [6.11, 9.23, 19.58], [1.1, 2.5, 19.58], [2.52, 9.23, 19.58], [0.7, 13.36, 20.39], [2.91, 6.63, 20.39], [4.05, 3.74, 20.54], [6.79, 10.47, 20.54], [5.06, 8.32, 20.73], [5.79, 1.6, 20.73], [0.35, 1.5, 20.88], [3.26, 8.23, 20.88], [1.77, 11.3, 21.18], [1.84, 4.57, 21.18], [6.45, 5.4, 21.84], [4.27, 12.15, 21.73], [0.69, 2.39, 22.31], [2.93, 9.15, 22.28], [5.45, 9.98, 22.9], [5.4, 3.25, 22.83], [6.86, 6.32, 23.23], [3.97, 12.98, 23.2], [2.2, 12.88, 23.44], [1.42, 6.14, 23.27], [3.22, 4.07, 23.47], [0.41, 10.85, 23.53], [6.58, 7.95, 23.62], [4.32, 1.16, 23.59], [1.9, 1.97, 24.36], [1.83, 8.6, 24.32], [1.16, 11.95, 24.59], [2.58, 5.36, 24.41], [4.74, 12.01, 24.49], [6.21, 5.47, 24.7], [4.37, 9.53, 25.2], [6.6, 2.78, 25.17], [0.61, 13.25, 25.59], [3.35, 6.69, 25.13], [1.58, 4.39, 25.58], [2.08, 10.82, 25.67], [3.89, 11.05, 25.88], [7.0, 4.32, 25.79], [5.41, 7.54, 26.18], [5.47, 0.71, 25.87], [3.78, 12.55, 26.82], [6.98, 4.93, 27.43], [3.47, 12.37, 46.56], [0.43, 12.38, 46.56], [5.57, 11.59, 46.09], [1.95, 10.0, 45.45], [5.56, 0.16, 45.36], [1.95, 12.37, 44.86], [4.31, 11.34, 44.35], [6.82, 11.34, 44.35], [3.33, 0.09, 43.17], [0.57, 0.09, 43.16], [5.56, 9.76, 42.86], [1.95, 11.46, 42.13], [5.56, 12.15, 41.96], [1.94, 0.33, 41.2], [4.25, 10.04, 40.99], [6.9, 10.06, 40.99], [3.28, 12.28, 39.85], [0.64, 12.27, 39.85], [5.56, 11.55, 39.64], [1.97, 9.89, 38.86], [5.55, 0.26, 38.66], [1.96, 12.06, 37.88], [4.24, 11.36, 37.65], [6.89, 11.33, 37.66], [3.27, 0.14, 36.54], [0.62, 0.11, 36.54], [5.57, 9.82, 36.32], [1.95, 11.47, 35.55], [5.56, 12.13, 35.33], [1.94, 0.33, 34.56], [4.25, 10.04, 34.35], [6.9, 10.06, 34.35], [3.28, 12.28, 33.21], [0.64, 12.27, 33.21], [5.56, 11.55, 32.99], [1.93, 9.92, 32.23], [5.66, 0.21, 32.03], [1.88, 12.01, 31.27], [4.22, 11.35, 31.02], [6.95, 11.22, 31.09], [3.32, 0.16, 29.53], [0.64, 0.09, 30.0], [5.43, 9.9, 29.59], [1.74, 11.36, 28.82], [5.72, 12.08, 28.91], [2.02, 0.06, 27.7], [4.03, 10.09, 27.65], [6.81, 9.94, 27.6], [3.47, 3.4, 46.56], [0.43, 3.41, 46.56], [5.57, 2.62, 46.09], [1.95, 1.02, 45.45], [5.56, 4.65, 45.36], [1.95, 3.4, 44.86], [4.31, 2.36, 44.35], [6.82, 2.37, 44.35], [3.33, 4.57, 43.17], [0.57, 4.57, 43.16], [5.56, 0.79, 42.86], [1.95, 2.49, 42.13], [5.56, 3.18, 41.96], [1.94, 4.82, 41.2], [4.25, 1.07, 40.99], [6.9, 1.09, 40.99], [3.28, 3.31, 39.85], [0.64, 3.3, 39.85], [5.56, 2.58, 39.64], [1.97, 0.92, 38.86], [5.55, 4.75, 38.66], [1.96, 3.09, 37.88], [4.24, 2.39, 37.65], [6.89, 2.36, 37.66], [3.27, 4.62, 36.54], [0.62, 4.6, 36.54], [5.57, 0.85, 36.32], [1.95, 2.5, 35.55], [5.56, 3.16, 35.33], [1.94, 4.82, 34.56], [4.25, 1.07, 34.35], [6.9, 1.09, 34.35], [3.28, 3.31, 33.21], [0.64, 3.3, 33.21], [5.56, 2.58, 32.99], [1.95, 0.9, 32.22], [5.54, 4.67, 31.96], [1.99, 2.99, 31.27], [4.16, 2.18, 31.15], [6.92, 2.31, 31.03], [3.32, 4.61, 29.98], [0.7, 4.66, 29.9], [5.72, 0.79, 29.73], [1.9, 2.54, 28.87], [5.35, 3.09, 28.91], [1.98, 4.74, 28.09], [3.08, 1.66, 26.5], [6.79, 1.08, 27.81], [3.47, 7.89, 46.56], [0.43, 7.89, 46.56], [5.57, 7.1, 46.09], [1.95, 5.51, 45.45], [5.56, 9.13, 45.36], [1.95, 7.89, 44.86], [4.31, 6.85, 44.35], [6.82, 6.85, 44.35], [3.33, 9.06, 43.17], [0.57, 9.06, 43.16], [5.56, 5.28, 42.86], [1.95, 6.98, 42.13], [5.56, 7.66, 41.96], [1.94, 9.31, 41.2], [4.25, 5.55, 40.99], [6.9, 5.57, 40.99], [3.28, 7.79, 39.85], [0.64, 7.79, 39.85], [5.56, 7.06, 39.64], [1.97, 5.41, 38.86], [5.55, 9.23, 38.66], [1.96, 7.58, 37.88], [4.24, 6.87, 37.65], [6.89, 6.85, 37.66], [3.27, 9.11, 36.54], [0.62, 9.08, 36.54], [5.57, 5.34, 36.32], [1.95, 6.99, 35.55], [5.56, 7.64, 35.33], [1.94, 9.31, 34.56], [4.25, 5.55, 34.35], [6.9, 5.57, 34.35], [3.28, 7.79, 33.21], [0.64, 7.79, 33.21], [5.56, 7.06, 32.99], [1.97, 5.44, 32.27], [5.5, 9.23, 32.0], [1.96, 7.48, 31.31], [4.22, 6.82, 31.04], [6.92, 6.8, 31.09], [3.16, 9.1, 29.86], [0.53, 9.04, 29.86], [5.56, 5.24, 29.45], [1.87, 6.9, 28.83], [5.56, 7.65, 28.64], [1.61, 9.22, 28.01], [4.27, 5.51, 27.62], [0.7, 7.85, 26.37]], "relaxed_positions_A": [[2.7, 3.59, 7.2], [0.89, 10.3, 7.21], [1.97, 8.47, 8.35], [1.65, 1.73, 8.35], [3.21, 4.61, 8.44], [0.4, 11.33, 8.44], [5.85, 11.42, 8.74], [4.99, 4.68, 8.73], [6.72, 2.32, 8.97], [4.13, 9.05, 8.97], [2.81, 6.24, 8.85], [0.81, 12.97, 8.83], [5.49, 0.27, 9.89], [5.35, 6.99, 9.89], [4.81, 10.39, 9.77], [6.03, 3.67, 9.77], [1.11, 10.46, 9.91], [2.51, 3.73, 9.91], [0.65, 7.8, 10.51], [2.96, 1.07, 10.51], [4.06, 11.61, 10.72], [6.78, 4.89, 10.72], [5.05, 2.77, 11.0], [5.79, 9.5, 11.0], [0.34, 9.39, 11.12], [3.27, 2.66, 11.12], [1.72, 5.7, 11.38], [1.89, 12.43, 11.38], [6.57, 13.26, 11.96], [4.28, 6.53, 11.96], [0.68, 10.19, 12.6], [2.93, 3.46, 12.6], [5.46, 4.34, 13.1], [5.39, 11.07, 13.1], [6.88, 0.68, 13.4], [3.97, 7.41, 13.4], [2.17, 7.32, 13.55], [1.44, 0.59, 13.55], [3.18, 11.9, 13.74], [0.44, 5.17, 13.74], [6.53, 2.29, 13.89], [4.32, 9.01, 13.89], [1.81, 9.78, 14.7], [1.81, 3.05, 14.7], [1.12, 6.41, 14.7], [2.49, 13.14, 14.7], [4.71, 6.41, 14.7], [6.13, 13.14, 14.7], [4.32, 3.81, 15.51], [6.53, 10.54, 15.51], [0.44, 7.65, 15.66], [3.18, 0.93, 15.66], [1.44, 12.23, 15.86], [2.17, 5.51, 15.86], [3.97, 5.41, 16.01], [6.88, 12.14, 16.01], [5.39, 1.76, 16.3], [5.46, 8.48, 16.3], [2.94, 9.33, 16.84], [0.68, 2.6, 16.84], [4.29, 6.31, 17.44], [6.55, 13.04, 17.44], [1.84, 0.43, 17.98], [1.77, 7.16, 17.98], [3.26, 10.23, 18.27], [0.35, 3.5, 18.27], [5.79, 3.41, 18.42], [5.06, 10.14, 18.42], [6.79, 7.99, 18.61], [4.05, 1.26, 18.61], [2.91, 11.83, 18.76], [0.7, 5.1, 18.76], [5.42, 5.87, 19.58], [5.42, 12.59, 19.58], [4.74, 2.5, 19.58], [6.11, 9.23, 19.58], [1.1, 2.5, 19.58], [2.52, 9.23, 19.58], [0.7, 13.36, 20.39], [2.91, 6.63, 20.39], [4.05, 3.74, 20.54], [6.79, 10.47, 20.54], [5.06, 8.32, 20.73], [5.79, 1.6, 20.73], [0.35, 1.5, 20.88], [3.26, 8.23, 20.88], [1.77, 11.3, 21.18], [1.84, 4.57, 21.18], [6.44, 5.4, 21.83], [4.27, 12.15, 21.72], [0.69, 2.4, 22.3], [2.92, 9.16, 22.28], [5.44, 9.99, 22.89], [5.4, 3.26, 22.82], [6.86, 6.32, 23.22], [3.98, 12.99, 23.19], [2.2, 12.89, 23.42], [1.42, 6.16, 23.26], [3.22, 4.09, 23.45], [0.4, 10.86, 23.51], [6.58, 7.96, 23.61], [4.32, 1.18, 23.59], [1.9, 1.98, 24.35], [1.82, 8.62, 24.32], [1.15, 11.97, 24.57], [2.59, 5.38, 24.4], [4.74, 12.02, 24.47], [6.2, 5.47, 24.68], [4.37, 9.54, 25.18], [6.61, 2.79, 25.15], [0.6, 13.28, 25.56], [3.35, 6.71, 25.11], [1.58, 4.4, 25.57], [2.08, 10.86, 25.65], [3.89, 11.07, 25.86], [7.0, 4.33, 25.78], [5.41, 7.56, 26.16], [5.48, 0.72, 25.85], [3.78, 12.57, 26.82], [6.98, 4.92, 27.42], [3.47, 12.37, 46.53], [0.42, 12.37, 46.53], [5.56, 11.58, 46.06], [1.95, 9.99, 45.42], [5.56, 0.16, 45.34], [1.95, 12.36, 44.83], [4.31, 11.33, 44.32], [6.81, 11.33, 44.32], [3.33, 0.08, 43.14], [0.57, 0.08, 43.14], [5.56, 9.75, 42.83], [1.95, 11.45, 42.1], [5.56, 12.14, 41.93], [1.94, 0.33, 41.18], [4.25, 10.03, 40.96], [6.89, 10.05, 40.96], [3.28, 12.27, 39.83], [0.63, 12.27, 39.83], [5.55, 11.54, 39.61], [1.97, 9.89, 38.83], [5.55, 0.26, 38.63], [1.96, 12.06, 37.86], [4.24, 11.35, 37.62], [6.88, 11.33, 37.63], [3.26, 0.13, 36.51], [0.62, 0.11, 36.51], [5.57, 9.81, 36.29], [1.94, 11.47, 35.52], [5.56, 12.12, 35.3], [1.94, 0.33, 34.53], [4.25, 10.03, 34.32], [6.89, 10.05, 34.32], [3.28, 12.27, 33.18], [0.63, 12.27, 33.18], [5.55, 11.54, 32.97], [1.94, 9.92, 32.22], [5.67, 0.18, 32.0], [1.88, 12.0, 31.26], [4.22, 11.34, 31.0], [6.95, 11.2, 31.08], [3.29, 0.11, 29.51], [0.62, 0.08, 29.99], [5.43, 9.9, 29.56], [1.73, 11.34, 28.8], [5.73, 12.07, 28.89], [2.03, 0.05, 27.69], [4.03, 10.11, 27.63], [6.82, 9.94, 27.58], [3.47, 3.4, 46.53], [0.42, 3.4, 46.53], [5.56, 2.61, 46.06], [1.95, 1.02, 45.42], [5.56, 4.64, 45.34], [1.95, 3.39, 44.83], [4.31, 2.36, 44.32], [6.81, 2.36, 44.32], [3.33, 4.56, 43.14], [0.57, 4.56, 43.14], [5.56, 0.78, 42.83], [1.95, 2.48, 42.1], [5.56, 3.17, 41.93], [1.94, 4.81, 41.18], [4.25, 1.06, 40.96], [6.89, 1.08, 40.96], [3.28, 3.3, 39.83], [0.63, 3.3, 39.83], [5.55, 2.57, 39.61], [1.97, 0.92, 38.83], [5.55, 4.74, 38.63], [1.96, 3.09, 37.86], [4.24, 2.38, 37.62], [6.88, 2.35, 37.63], [3.26, 4.62, 36.51], [0.62, 4.59, 36.51], [5.57, 0.84, 36.29], [1.94, 2.5, 35.52], [5.56, 3.15, 35.3], [1.94, 4.81, 34.53], [4.25, 1.06, 34.32], [6.89, 1.08, 34.32], [3.28, 3.3, 33.18], [0.63, 3.3, 33.18], [5.55, 2.57, 32.97], [1.94, 0.89, 32.21], [5.52, 4.63, 31.93], [1.99, 2.97, 31.25], [4.16, 2.16, 31.13], [6.9, 2.3, 31.01], [3.31, 4.59, 29.98], [0.69, 4.61, 29.9], [5.72, 0.78, 29.71], [1.92, 2.51, 28.87], [5.33, 3.1, 28.92], [1.97, 4.72, 28.09], [3.08, 1.67, 26.5], [6.78, 1.1, 27.8], [3.47, 7.88, 46.53], [0.42, 7.89, 46.53], [5.56, 7.09, 46.06], [1.95, 5.5, 45.42], [5.56, 9.13, 45.34], [1.95, 7.88, 44.83], [4.31, 6.84, 44.32], [6.81, 6.85, 44.32], [3.33, 9.05, 43.14], [0.57, 9.05, 43.14], [5.56, 5.27, 42.83], [1.95, 6.97, 42.1], [5.56, 7.66, 41.93], [1.94, 9.3, 41.18], [4.25, 5.55, 40.96], [6.89, 5.56, 40.96], [3.28, 7.78, 39.83], [0.63, 7.78, 39.83], [5.55, 7.06, 39.61], [1.97, 5.4, 38.83], [5.55, 9.23, 38.63], [1.96, 7.57, 37.86], [4.24, 6.87, 37.62], [6.88, 6.84, 37.63], [3.26, 9.1, 36.51], [0.62, 9.08, 36.51], [5.57, 5.33, 36.29], [1.94, 6.98, 35.52], [5.56, 7.64, 35.3], [1.94, 9.3, 34.53], [4.25, 5.55, 34.32], [6.89, 5.56, 34.32], [3.28, 7.78, 33.18], [0.63, 7.78, 33.18], [5.55, 7.06, 32.97], [1.97, 5.43, 32.25], [5.5, 9.2, 31.98], [1.96, 7.47, 31.29], [4.21, 6.82, 31.02], [6.93, 6.77, 31.08], [3.16, 9.08, 29.82], [0.52, 9.01, 29.83], [5.55, 5.23, 29.44], [1.86, 6.86, 28.83], [5.54, 7.69, 28.61], [1.62, 9.21, 28.0], [4.24, 5.52, 27.62], [0.69, 7.83, 26.36]], "largest_force_eV_per_A": 0.068}, "notes_on_the_results": {"warnings": ["The joined cell has rearranged, moving an atom of F in BiF₃ by 2.8 Å, and another search could end elsewhere.", "The crystals have begun to react or mix, and the values include that. These atoms have lost at least half of their shortest bonds to their own crystal, and are bonded to the other: 2 F of BiF₃ (from Bi to Sr).", "The comparison with measurements had no search of the whole zone, and took every spin–orbit shift from r²SCAN, so it doesn't test how the edges of BiF₃ are found here."]}, "run_times": ["structure search with the learned potential PET-MAD and D3 (264 atoms): 1,431 s on 16 vCPUs (AMD EPYC).", "r²SCAN+rVV10 potentials and edges of a bulk crystal in our DFT code, 2 runs (16 to 30 atoms): 6 to 19 s each on 16 vCPUs (AMD EPYC).", "HSE06 band edges of a bulk crystal in our DFT code (30 atoms): 25 s on 60 vCPUs (Intel Xeon).", "HSE06 band edges of a bulk crystal in our DFT code (16 atoms): 12 s on 16 vCPUs (Intel Xeon).", "r²SCAN+rVV10 relaxation of a slab in our DFT code, 5 runs (120 to 264 atoms): 94 to 1,110 s each on 16 vCPUs (AMD EPYC, Intel Xeon).", "r²SCAN+rVV10 single point of a slab in our DFT code, 2 runs (264 atoms): 231 to 416 s each on 60 vCPUs (AMD EPYC, Intel Xeon).", "r²SCAN+rVV10 single point of a slab in our DFT code, 3 runs (120 to 144 atoms): 88 to 109 s each on 16 vCPUs (AMD EPYC, Intel Xeon).", "HSE06 band edges of SrGeO₃, at listed points and over the zone, in our DFT code (30 atoms): 22 s on 16 vCPUs (AMD EPYC).", "HSE06 band edges of BiF₃, at listed points and over the zone, in our DFT code (16 atoms): 13 s on 16 vCPUs (AMD EPYC).", "HSE06 band edges of BiF₃ over the zone, without and with spin–orbit coupling, each started from r²SCAN, in our DFT code (16 atoms): 72 s on 16 vCPUs (Intel Xeon)."]}